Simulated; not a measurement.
{"series": "Ordered monolayers: R = undecyl; bare Cu₂O(111); 4.84 molecules per nm²", "what_changes": "the head", "about": "These values are gathered from the members' own records, and the series may have further members that aren't given here. A pair of members is compared in the methods that have both. The methods disagree on it if two put it in opposite orders, each by more than any stated margin, and it's otherwise too close to tell if one is within that margin. Signs are counted likewise. A percentage is null where the mean size is within the margin. Agreement between methods doesn't show that they're right.", "quantities": [{"quantity": "the energy of the equation, per molecule, in eV", "methods_and_checks": ["Plane-wave PAW DFT in VASP 6.6.1, at 0 K with no vibrations. rev-vdW-DF2 relaxed the structures, and r²SCAN+rVV10, optB88-vdW and BEEF-vdW are single points on those. These calculations missed our marks against measured monolayers, as their changes of work function are off by 69 to 87%, mostly too negative, and their energies are unchecked. A second, harder search of 55 random layers found a packing over 0.1 eV lower for 3 of them, by up to 0.3 eV (16%). It moved their changes of work function, which depend strongly on the packing, by about 0.14 eV (12%) on average, and by up to 1.6 eV."], "members": [{"member": "R–COOH → RCOO* + H*", "note": "Not every molecule has a bond to the face, going by distances. Protons moved as it relaxed. In each cell the molecules have given 2 to the face, where by the equation they give 3. The values are of the relaxed structure. One of the face's Cu has moved by 1.2 Å under the layer, and the values include that change of the face.", "rev-vdW-DF2": -2.12, "r²SCAN+rVV10": -2.25, "optB88-vdW": -2.61, "BEEF-vdW": -1.65}, {"member": "R–PO(OH)₂ → RPO₃H* + H*", "note": "Not every molecule has a bond to the face, going by distances. Protons moved as it relaxed. In each cell the molecules have given 2 to the face, where by the equation they give 3. The values are of the relaxed structure. One of the face's Cu has moved by 0.9 Å under the layer, and the values include that change of the face.", "rev-vdW-DF2": -2.76, "r²SCAN+rVV10": -2.94, "optB88-vdW": -3.27, "BEEF-vdW": -2.18}, {"member": "R–SH → RS* + H*", "note": "The molecules have pulled 2 Cu a cell out of the face, so they may go on to etch it.", "rev-vdW-DF2": -2.51, "r²SCAN+rVV10": -2.65, "optB88-vdW": -2.92, "BEEF-vdW": -2.09}], "agreement": {"margin": 0.1, "all methods": {"on_each_member's_sign": {"agree": 3, "disagree": 0}, "on_each_pair's_order": {"agree": 2, "disagree": 0, "too_close_to_tell": 1}}, "r²SCAN+rVV10 against rev-vdW-DF2": {"on_each_member's_sign": {"agree": 3, "disagree": 0}, "on_each_pair's_order": {"agree": 3, "disagree": 0}, "mean_difference": -0.15, "mean_absolute_difference_as_percent_of_the_mean_size": 6.1, "mean_absolute_difference_in_changes_between_members_as_percent_of_their_mean_size": 7.8}, "optB88-vdW against rev-vdW-DF2": {"on_each_member's_sign": {"agree": 3, "disagree": 0}, "on_each_pair's_order": {"agree": 3, "disagree": 0}, "mean_difference": -0.47, "mean_absolute_difference_as_percent_of_the_mean_size": 19.1, "mean_absolute_difference_in_changes_between_members_as_percent_of_their_mean_size": 15.6}, "BEEF-vdW against rev-vdW-DF2": {"on_each_member's_sign": {"agree": 3, "disagree": 0}, "on_each_pair's_order": {"agree": 2, "disagree": 0, "too_close_to_tell": 1}, "mean_difference": 0.49, "mean_absolute_difference_as_percent_of_the_mean_size": 19.9, "mean_absolute_difference_in_changes_between_members_as_percent_of_their_mean_size": 25.0}}}, {"quantity": "the change of work function, in eV", "methods_and_checks": ["Plane-wave PAW DFT in VASP 6.6.1, at 0 K with no vibrations. rev-vdW-DF2 relaxed the structures, and r²SCAN+rVV10, optB88-vdW and BEEF-vdW are single points on those. These calculations missed our marks against measured monolayers, as their changes of work function are off by 69 to 87%, mostly too negative, and their energies are unchecked. A second, harder search of 55 random layers found a packing over 0.1 eV lower for 3 of them, by up to 0.3 eV (16%). It moved their changes of work function, which depend strongly on the packing, by about 0.14 eV (12%) on average, and by up to 1.6 eV."], "members": [{"member": "R–COOH → RCOO* + H*", "note": "Not every molecule has a bond to the face, going by distances. Protons moved as it relaxed. In each cell the molecules have given 2 to the face, where by the equation they give 3. The values are of the relaxed structure. One of the face's Cu has moved by 1.2 Å under the layer, and the values include that change of the face.", "rev-vdW-DF2": -1.48, "r²SCAN+rVV10": -1.51, "optB88-vdW": -1.47, "BEEF-vdW": -1.34}, {"member": "R–PO(OH)₂ → RPO₃H* + H*", "note": "Not every molecule has a bond to the face, going by distances. Protons moved as it relaxed. In each cell the molecules have given 2 to the face, where by the equation they give 3. The values are of the relaxed structure. One of the face's Cu has moved by 0.9 Å under the layer, and the values include that change of the face.", "rev-vdW-DF2": -1.05, "r²SCAN+rVV10": -1.05, "optB88-vdW": -1.05, "BEEF-vdW": -0.9}, {"member": "R–SH → RS* + H*", "note": "The molecules have pulled 2 Cu a cell out of the face, so they may go on to etch it.", "rev-vdW-DF2": -1.55, "r²SCAN+rVV10": -1.57, "optB88-vdW": -1.55, "BEEF-vdW": -1.45}], "agreement": {"margin": 0.3, "all methods": {"on_each_member's_sign": {"agree": 3, "disagree": 0}, "on_each_pair's_order": {"agree": 2, "disagree": 0, "too_close_to_tell": 1}}, "r²SCAN+rVV10 against rev-vdW-DF2": {"on_each_member's_sign": {"agree": 3, "disagree": 0}, "on_each_pair's_order": {"agree": 2, "disagree": 0, "too_close_to_tell": 1}, "mean_difference": -0.0167, "mean_absolute_difference_as_percent_of_the_mean_size": 1.2, "mean_absolute_difference_in_changes_between_members_as_percent_of_their_mean_size": 6.0}, "optB88-vdW against rev-vdW-DF2": {"on_each_member's_sign": {"agree": 3, "disagree": 0}, "on_each_pair's_order": {"agree": 2, "disagree": 0, "too_close_to_tell": 1}, "mean_difference": 0.00333, "mean_absolute_difference_as_percent_of_the_mean_size": 0.2, "mean_absolute_difference_in_changes_between_members_as_percent_of_their_mean_size": 2.0}, "BEEF-vdW against rev-vdW-DF2": {"on_each_member's_sign": {"agree": 3, "disagree": 0}, "on_each_pair's_order": {"agree": 2, "disagree": 0, "too_close_to_tell": 1}, "mean_difference": 0.13, "mean_absolute_difference_as_percent_of_the_mean_size": 9.6, "mean_absolute_difference_in_changes_between_members_as_percent_of_their_mean_size": 10.0}}}]}